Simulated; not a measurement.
{"property": "wetting of a surface by a metal: the energies of its first pseudomorphic layers", "metal": "Al", "substrate": "Pd(111)", "series": ["Whole layers on Pd(111), by the metal", "Whole layers of Al, by the substrate"], "slab": "The slab was cut from the bulk crystal, and its lowest 2 atoms are held. Its cell has 8 atoms.", "method": "Plane-wave PAW DFT, with a dipole correction, a 17×17 k-mesh and 0.15 eV of Gaussian smearing, from which the energies are extrapolated to none. r²SCAN+rVV10 (cutoff 450 eV) chose the structures. PBEsol (420 eV), rev-vdW-DF2 (420 eV) and RPBE (420 eV) relaxed those again wherever they give a value, with no wider search. Each of these has its own lattice constant. In the DFT code each final energy had a search for lower electronic states with collinear spins, which doesn't try every magnetic order. There is no spin–orbit, zero-point or thermal term, and no vibrations were calculated. The free atom is in each method's lowest state, which needn't be the real atom's.", "search": "Each layer has one atom in the face's smallest cell. It was relaxed from each deep hollow of the best stack so far. Each method then relaxed the best again from a shifted start with no symmetry, while the other places may be saddles. The buried layer began as the first, with its atom and the substrate's top one swapped. The face's smallest cell allows nothing with a longer period, such as a slightly denser or looser layer, a dislocation, a ripple, or an alloy or antiferromagnetic order within a layer, any of which could lie lower. The clean face is unreconstructed too, which favours wetting where the real one reconstructs.", "definitions": "A layer's energy is the best stack's with it less the best without it, for each atom, over the unstrained bulk metal. If the first is negative, a whole layer is lower than large islands on this bare surface, so the metal wets it in equilibrium. If it's positive, this pseudomorphic layer alone doesn't wet.", "known_errors": "This method missed our own mark against measurements. In r²SCAN+rVV10 the first layer's sign gave the observed growth in 29 of 35 pairs, and wrongly said 'wets' in 1 and 'does not wet' in 5, while guessing that metals alone are wetted gets 29. Most of the latter misses are cobalt's. Real growth needn't be in equilibrium, and no nitride or carbide was among those pairs. On twelve of their own faces, metals' layers, which should be zero, were within 0.04 eV of it (about 1% of their cohesive energies). The smallest cell can hold a layer that isn't stable. Growing a stack layer by layer can miss a lower one. ", "doubts": ["Some of these results are doubtful; see the notes after them."], "layers'_energies_over_the_bulk_metal_eV": {"layer 1": {"r²SCAN+rVV10": -1.07, "PBEsol": -1.06, "rev-vdW-DF2": -1.04, "RPBE": -0.9}, "layer 2": {"r²SCAN+rVV10": -0.13, "PBEsol": -0.12, "rev-vdW-DF2": -0.13, "RPBE": -0.14}, "layer 3": {"r²SCAN+rVV10": 0.06, "PBEsol": 0.08, "rev-vdW-DF2": 0.06, "RPBE": 0.04}}, "agreement_on_the_sign": {"layer 1": "all 4 methods agree", "layer 2": "all 4 methods agree", "layer 3": "too close to tell, as a value is within 0.04 eV of zero"}, "first_layer's_change_of_the_surface_energy_J_per_m2": {"r²SCAN+rVV10": -2.61, "PBEsol": -2.61, "rev-vdW-DF2": -2.52, "RPBE": -2.1}, "first_layer's_binding_against_free_atoms_eV": {"r²SCAN+rVV10": 4.81, "PBEsol": 4.87, "rev-vdW-DF2": 4.39, "RPBE": 4.06}, "first_layer_buried_under_the_substrate's_top_layer_over_lying_on_it_eV": {"r²SCAN+rVV10": -0.79, "PBEsol": -0.84, "rev-vdW-DF2": -0.82, "RPBE": -0.95}, "free_atom's_unpaired_electrons": {"r²SCAN+rVV10": 1.0, "PBEsol": 1.0, "rev-vdW-DF2": 1.0, "RPBE": 1.0}, "bulk_metal_cohesive_energy_eV": {"r²SCAN+rVV10": 3.74, "PBEsol": 3.81, "rev-vdW-DF2": 3.35, "RPBE": 3.16}, "in_r²SCAN+rVV10": {"surface_cell_ang": [[2.751, 0.0], [1.375, 2.382]], "bulk_metal": "fcc, with a = 3.990 Å", "principal_strains_of_the_layers_percent": {"against its own fcc (111)": [-2.5, -2.5]}, "clean_slab": {"work_function_eV": 5.26}, "with 1 layer": {"neighbours_beneath_from_the_first_layer_up": ["3 Pd at 2.56 Å, and straight above Pd at a depth of 6.59 Å"], "top_layer's_other_places_over_this_one_eV": {"3 Pd at 2.56 Å, and straight above Pd at a depth of 4.32 Å": 0.01}, "bader_charges_from_the_first_layer_up_e": [0.88], "Hirshfeld_moments_from_the_first_layer_up_muB": [-0.01], "work_function_eV": 4.57, "atoms_ang": ["Pd 1.376 0.794 2.000", "Pd 2.751 1.588 4.246", "Pd 0.000 0.000 6.486", "Pd 1.376 0.794 8.735", "Pd 2.751 1.588 10.983", "Pd 0.000 0.000 13.235", "Pd 1.376 0.794 15.502", "Pd 2.751 1.588 17.819", "Al 4.127 2.382 19.827"]}, "with 2 layers": {"neighbours_beneath_from_the_first_layer_up": ["3 Pd at 2.52 Å, and straight above Pd at a depth of 6.54 Å", "3 Al at 2.83 Å, and straight above Pd at a depth of 6.62 Å"], "top_layer's_other_places_over_this_one_eV": {"3 Al at 2.84 Å, and straight above Pd at a depth of 4.30 Å": 0.04}, "bader_charges_from_the_first_layer_up_e": [1.08, -0.02], "Hirshfeld_moments_from_the_first_layer_up_muB": [0.0, 0.01], "work_function_eV": 4.05, "atoms_ang": ["Pd 1.376 0.794 2.000", "Pd 2.751 1.588 4.246", "Pd 0.000 0.000 6.486", "Pd 1.375 0.793 8.734", "Pd 2.750 1.587 10.983", "Pd -0.002 -0.002 13.236", "Pd 1.374 0.792 15.502", "Pd 2.749 1.586 17.822", "Al 4.124 2.380 19.779", "Al 5.499 3.174 22.120"]}, "with 3 layers": {"neighbours_beneath_from_the_first_layer_up": ["3 Pd at 2.51 Å, and straight above Pd at a depth of 6.53 Å", "3 Al at 2.78 Å, and straight above Pd at a depth of 6.55 Å", "3 Al at 2.82 Å, and straight above Pd at a depth of 6.56 Å"], "top_layer's_other_places_over_this_one_eV": {"3 Al at 2.83 Å, and straight above Al at a depth of 4.64 Å": 0.04}, "Hirshfeld_moments_from_the_first_layer_up_muB": [0.0, 0.0, 0.01], "work_function_eV": 3.89, "atoms_ang": ["Pd 1.376 0.794 2.000", "Pd 2.751 1.588 4.246", "Pd 0.000 0.000 6.486", "Pd 1.377 0.796 8.734", "Pd 2.753 1.590 10.982", "Pd 0.004 0.003 13.234", "Pd 1.380 0.798 15.496", "Pd 2.758 1.593 17.817", "Al 4.133 2.387 19.760", "Al 5.508 3.181 22.045", "Al 6.883 3.975 24.381"]}, "with the buried layer": {"top_atoms_ang": ["Pd 0.000 0.000 13.249", "Pd 1.376 0.794 15.569", "Al 2.751 1.588 17.501", "Pd 4.126 2.382 19.437"]}}, "notes_on_the_results": {"doubts": ["The program questioned the state or energy of the stack of 1 in r²SCAN+rVV10 (unconfirmed_state) and the stack of 2 in r²SCAN+rVV10 (unconfirmed_state).", "The clean slab is magnetic in r²SCAN+rVV10 and RPBE, which may be an artefact, and the energies there include whatever of that magnetism the metal quenches."]}, "run_times": ["r²SCAN+rVV10 relaxation of a bulk metal in the DFT code, 2 runs (1 atoms): 7 to 9 s each on 8 vCPUs (AMD EPYC).", "r²SCAN+rVV10 relaxation of a clean slab (8 atoms): 162 s on 16 vCPUs (AMD EPYC).", "r²SCAN+rVV10 relaxation of whole layers, with the search for lower states, in the DFT code, 8 runs (9 to 11 atoms): 367 to 560 s each on 8 vCPUs (AMD EPYC).", "r²SCAN+rVV10 relaxation of whole layers from a shifted start, with no symmetry, in the DFT code, 4 runs (9 to 11 atoms): 104 to 143 s each on 8 vCPUs (AMD EPYC).", "PBEsol relaxation of a bulk metal in the DFT code, 2 runs (1 atoms): 5 to 7 s each on 8 vCPUs (AMD EPYC).", "PBEsol relaxation of a clean slab (8 atoms): 14 s on 16 vCPUs (AMD EPYC).", "PBEsol relaxation of whole layers, with the search for lower states, in the DFT code, 4 runs (9 to 11 atoms): 153 to 219 s each on 8 vCPUs (AMD EPYC).", "PBEsol relaxation of whole layers from a shifted start, with no symmetry, in the DFT code, 4 runs (9 to 11 atoms): 30 to 63 s each on 8 vCPUs (AMD EPYC).", "rev-vdW-DF2 relaxation of a bulk metal in the DFT code, 2 runs (1 atoms): 6 to 9 s each on 8 vCPUs (AMD EPYC).", "rev-vdW-DF2 relaxation of a clean slab (8 atoms): 10 s on 16 vCPUs (AMD EPYC).", "rev-vdW-DF2 relaxation of whole layers, with the search for lower states, in the DFT code, 4 runs (9 to 11 atoms): 210 to 477 s each on 8 vCPUs (AMD EPYC).", "rev-vdW-DF2 relaxation of whole layers from a shifted start, with no symmetry, in the DFT code, 4 runs (9 to 11 atoms): 111 to 166 s each on 8 vCPUs (AMD EPYC).", "RPBE relaxation of a bulk metal in the DFT code, 2 runs (1 atoms): 6 to 12 s each on 8 vCPUs (AMD EPYC).", "RPBE relaxation of a clean slab (8 atoms): 8 s on 16 vCPUs (AMD EPYC).", "RPBE relaxation of whole layers, with the search for lower states, in the DFT code, 4 runs (9 to 11 atoms): 234 to 304 s each on 8 vCPUs (AMD EPYC).", "RPBE relaxation of whole layers from a shifted start, with no symmetry, in the DFT code, 4 runs (9 to 11 atoms): 100 to 166 s each on 8 vCPUs (AMD EPYC).", "r²SCAN+rVV10 single point of a clean slab, with the search for lower states, in the DFT code (8 atoms): 124 s on 16 vCPUs (AMD EPYC).", "r²SCAN+rVV10 states of a free atom in the DFT code (1 atoms): 222 s on 8 vCPUs (AMD EPYC).", "PBEsol single point of a clean slab, with the search for lower states, in the DFT code (8 atoms): 56 s on 16 vCPUs (AMD EPYC).", "PBEsol states of a free atom in the DFT code (1 atoms): 65 s on 8 vCPUs (AMD EPYC).", "rev-vdW-DF2 single point of a clean slab, with the search for lower states, in the DFT code (8 atoms): 54 s on 16 vCPUs (AMD EPYC).", "rev-vdW-DF2 states of a free atom in the DFT code (1 atoms): 147 s on 8 vCPUs (AMD EPYC).", "RPBE single point of a clean slab, with the search for lower states, in the DFT code (8 atoms): 65 s on 16 vCPUs (AMD EPYC).", "RPBE states of a free atom in the DFT code (1 atoms): 41 s on 8 vCPUs (AMD EPYC)."]}